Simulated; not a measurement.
{"property": "nucleation of a metal on a surface: a small cluster, flat against heaped", "metal": "Ru", "atoms": 3, "substrate": "bare TiN(100)", "series": ["Ru clusters on bare TiN(100), by the number of atoms", "Clusters of 3 atoms on bare TiN(100), by the metal", "Clusters of 3 Ru atoms, by the substrate"], "slab": "The slab was cut from the bulk crystal, with 4 atomic layers. The lowest 2 are held at the bulk's places. Its cell has 104 atoms. ", "method": "Plane-wave PAW DFT, with a dipole correction, a 3×3 k-mesh and 0.15 eV of Gaussian smearing, from which the energies are extrapolated to none. r²SCAN+rVV10 (cutoff 510 eV) chose the structures. RPBE (510 eV) and PBEsol (510 eV) relaxed those again wherever they give a value, with no wider search. All are on r²SCAN+rVV10's lattice. In the DFT code each final energy had a search for lower electronic states with collinear spins, which doesn't try every magnetic order. There is no spin–orbit, zero-point or thermal term, and no vibrations were calculated. The free atom is in each method's lowest state, which needn't be the real atom's.", "search": "The learned potentials PET-MAD-S v1.6.0 and PET-OMat-S v1.0.0 (with D3) and a third one relaxed 370 random, grown and altered starts, and any that split or came within 4.3 Å of its periodic image was dropped. r²SCAN+rVV10 at 450 eV on a 2×2 k-mesh shifted off Γ began to relax 16 of their low structures, and went on with 5, of which 3 had the full settings. A potential also chose some of the relaxations' steps, but every structure here ends on DFT's own forces (at most 0.06 eV/Å, or 0.08 in the other relaxed methods).", "definitions": "A cluster is heaped if an atom sits on top of others, or stands over 1.2 Å above one and clearly further from the slab, so an upright one counts. Any other is called flat, and can be tilted, puckered or even three-dimensional. Either may be a saddle. One under which a bond of the slab has parted counts apart, as reacted. Reactions, alloying and defects weren't searched for. But for their difference, the energies are of the lower of flat and heaped, and a positive binding is a gain.", "known_errors": "This method missed our own marks against measurements. In r²SCAN+rVV10, dimers' binding on metals had a median error of 47% (0.09 eV; always guessing the measured median gives 34%), too strong in 6 of 14, with the right sign in 10 of 11 changes over 0.1 eV. Lone atoms' binding, nearly all on metals, had a median error of 26% (0.53 eV; always guessing the measured median gives 15%), too strong in 21 of 26, with the right sign in 48 of 62 changes over 0.1 eV. Whether the flat cluster of six is the lower gave the observed wetting in 50 of 59 pairs, and wrongly said 'wets' in 9 and 'does not wet' in 0, while guessing that metals alone are wetted gets 50. No nitride, silica or passivated face was among these. A search of twice the effort from another seed, on 25 random pairs of this sort, ended over 0.1 eV lower for 8 of 129 structures and as much higher for 1 (by at most 1.2 eV, or 11% of that one's binding against free atoms). It found 6 forms that the first hadn't, and missed 3. With a denser mesh (and a metal one layer thicker) or a wider sheet, the binding per atom of 12 clusters of four against free atoms moved by at most 0.09 eV (2%). Heaped less flat moved by at most 0.11 eV (10% of its mean size), but for one case whose new search missed the lowest heap, by 2.0 eV.", "energies_eV": {"heaped less flat, for the whole cluster (positive if flat is lower)": {"r²SCAN+rVV10": 0.8, "RPBE": 0.49, "PBEsol": 1.07}, "binding per atom, against lone adatoms": {"r²SCAN+rVV10": 0.75, "RPBE": 0.7, "PBEsol": 0.85}, "binding of the last atom, against a lone adatom": {"r²SCAN+rVV10": 1.21, "RPBE": 1.18, "PBEsol": 1.44}, "energy per atom over the bulk metal": {"r²SCAN+rVV10": 2.27, "RPBE": 2.13, "PBEsol": 2.36}, "binding per atom, against free atoms": {"r²SCAN+rVV10": 4.4, "RPBE": 3.85, "PBEsol": 5.41}}, "agreement_on_the_sign": {"heaped less flat, for the whole cluster (positive if flat is lower)": "all 3 methods agree", "binding per atom, against lone adatoms": "all 3 methods agree"}, "structures_in_r²SCAN+rVV10": {"surface_cell_ang": [[10.77, 0.0], [0.0, 10.77]], "flat": {"shape": "a line", "raised_atoms": 0, "distances_between_neighbours_ang": [2.53, 2.53], "each_atom's_nearest_in_the_slab_ang": ["N 1.93", "N 1.89", "N 1.93"], "heights_over_the_clean_slab's_highest_atom_but_H_ang": [1.73, 1.7, 1.73], "largest_move_of_a_slab_atom_but_H_ang": 0.19, "bader_charge_e": -1.02, "atoms'_Hirshfeld_moments_muB": [0.0, 0.0, 0.0], "moment_of_the_cell_muB": 0.0, "work_function_eV": 3.49, "binding_within_the_cluster_lifted_off_and_frozen_eV": 4.06, "binding_of_that_frozen_cluster_to_the_slab_eV": 9.13, "distance_to_its_periodic_image_ang": 7.1, "atoms_from_its_middle_ang": ["Ru -2.11 1.40 0.01", "Ru 0.00 0.00 -0.02", "Ru 2.11 -1.40 0.01"], "nearest_slab_atoms_ang": ["N 0.00 0.00 -1.91", "N 2.52 -1.68 -1.86", "N -2.53 1.69 -1.85", "Ti -2.12 -0.46 -1.70", "Ti -0.39 2.13 -1.70", "Ti 2.11 0.47 -1.70", "Ti 0.38 -2.13 -1.70", "Ti 4.58 -1.24 -1.83", "Ti -4.59 1.25 -1.83", "Ti 2.90 -3.76 -1.83", "Ti -2.91 3.77 -1.83"]}, "heaped": {"shape": "planar", "raised_atoms": 1, "distances_between_neighbours_ang": [2.34, 2.35, 2.65], "each_atom's_nearest_in_the_slab_ang": ["N 1.96", "N 1.96", "Ti 3.96"], "heights_over_the_clean_slab's_highest_atom_but_H_ang": [1.76, 1.76, 3.7], "largest_move_of_a_slab_atom_but_H_ang": 0.2, "bader_charge_e": -0.87, "atoms'_Hirshfeld_moments_muB": [0.6, 0.6, 2.0], "moment_of_the_cell_muB": 2.6, "work_function_eV": 3.68, "binding_within_the_cluster_lifted_off_and_frozen_eV": 6.34, "binding_of_that_frozen_cluster_to_the_slab_eV": 6.05, "distance_to_its_periodic_image_ang": 8.7, "atoms_from_its_middle_ang": ["Ru -0.73 -1.10 -0.64", "Ru 0.74 1.10 -0.65", "Ru 0.00 0.00 1.29"], "nearest_slab_atoms_ang": ["N 0.85 1.27 -2.59", "N -0.84 -1.26 -2.60", "Ti -1.28 0.86 -2.36", "Ti 1.29 -0.85 -2.36", "Ti -0.41 -3.33 -2.46", "Ti -2.92 -1.66 -2.47", "Ti 0.42 3.34 -2.46", "Ti 2.92 1.67 -2.47"]}}, "lone_adatom": {"binding_against_the_free_atom_eV": {"r²SCAN+rVV10": 3.64, "RPBE": 3.14, "PBEsol": 4.56}, "in_r²SCAN+rVV10": {"each_atom's_nearest_in_the_slab_ang": ["N 1.92"], "heights_over_the_clean_slab's_highest_atom_but_H_ang": [1.67], "largest_move_of_a_slab_atom_but_H_ang": 0.2, "bader_charge_e": -0.47, "atoms'_Hirshfeld_moments_muB": [0.0], "moment_of_the_cell_muB": 0.0, "work_function_eV": 2.92}}, "free_atom's_unpaired_electrons": {"r²SCAN+rVV10": 4.0, "RPBE": 4.0, "PBEsol": 4.0}, "bulk_metal_cohesive_energy_eV": {"r²SCAN+rVV10": 6.67, "RPBE": 5.98, "PBEsol": 7.77}, "clean_slab_in_r²SCAN+rVV10": {"work_function_eV": 2.77}, "other_runs": "Those of the lone adatom, the clean slab and the other references are in this pair's record of two atoms, and each smaller cluster's in its own.", "run_times": ["relaxations with a learned potential, and not DFT, 4 runs (107 atoms): 1 to 12 s each on one shared H100.", "search for a cluster's structures on the learned potential PET-MAD-S v1.6.0 (107 atoms): 480 s on 8 vCPUs (AMD EPYC).", "search for a cluster's structures on the learned potential PET-OMat-S v1.0.0 (107 atoms): 364 s on 8 vCPUs (AMD EPYC).", "r²SCAN+rVV10 points of a first look at a cluster, in the DFT code, 5 runs (107 atoms): 100 to 313 s each on 16 vCPUs (AMD EPYC).", "r²SCAN+rVV10 points of a first look at a cluster (first steps chosen on PET-MAD-S v1.6.0, corrected to them), in the DFT code, 6 runs (107 atoms): 163 to 261 s each on 16 vCPUs (AMD EPYC).", "r²SCAN+rVV10 points of a first look at a cluster (first steps chosen on PET-OMat-S v1.0.0, corrected to them), in the DFT code, 5 runs (107 atoms): 145 to 330 s each on 16 vCPUs (AMD EPYC).", "r²SCAN+rVV10 points that relax a cluster (first steps chosen on PET-OMat-S v1.0.0, corrected to them), in the DFT code, 2 runs (107 atoms): 312 to 456 s each on 16 vCPUs (AMD EPYC).", "r²SCAN+rVV10 points that relax a cluster, with the search for lower states (first steps chosen on PET-MAD-S v1.6.0, corrected to them), in the DFT code, 2 runs (107 atoms): 825 to 937 s each on 32 vCPUs (AMD EPYC, Intel Xeon).", "r²SCAN+rVV10 points that relax a cluster, with the search for lower states, in the DFT code (107 atoms): 831 s on 32 vCPUs (AMD EPYC).", "RPBE points that relax a cluster, with the search for lower states, in the DFT code (107 atoms): 390 s on 32 vCPUs (AMD EPYC).", "PBEsol points that relax a cluster, with the search for lower states, in the DFT code (107 atoms): 296 s on 32 vCPUs (AMD EPYC).", "r²SCAN+rVV10 single points of a cluster lifted off its slab, with the search for lower states, in the DFT code, 2 runs (3 atoms): 264 to 882 s each on 8 vCPUs (AMD EPYC).", "RPBE points that relax a cluster, with the search for lower states (first steps chosen on PET-MAD-S v1.6.0, corrected to them), in the DFT code (107 atoms): 307 s on 32 vCPUs (AMD EPYC).", "PBEsol points that relax a cluster, with the search for lower states (first steps chosen on PET-MAD-S v1.6.0, corrected to them), in the DFT code (107 atoms): 425 s on 32 vCPUs (Intel Xeon)."]}